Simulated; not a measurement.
{"title": "Diffusion of F through Al, as an interstitial", "series": ["F in elemental metals, between the sites", "Light impurities in Al, between the sites"], "method": "Plane-wave PAW DFT in VASP 6.6.1, in a neutral periodic cell of the ideal crystal, of fixed size, with no spin–orbit coupling. The supercells have no spin, though PBEsol tested the guest's main structures for a moment. The learned potentials PET-MAD-S 1.6 and PET-OMat-S 1.0 proposed structures and shaped the optimiser's steps, and give none of the values. r²SCAN relaxed them with quicker settings: a coarse 2×2×2 k-mesh, a smearing of 0.2 eV, a cutoff of 400 eV, and softer PAW datasets, some with fewer semicore shells. Those also gave the guest's force constants, by central differences with the host held still. Its final energies are single points at 500 eV, with the recommended or harder datasets, on a 5×5×5 mesh in the coarse mesh's density (Harris's energy), extrapolated from a smearing of 0.1 eV to none. For those each structure was given any symmetry that it had within 0.1 Å, and stretched to those datasets' lattice, which was relaxed at 800 eV. r²SCAN+rVV10, PBEsol and RPBE gave single points at those structures on the coarse mesh, stretched to each one's own lattice (for r²SCAN+rVV10 only to first order, by the pressure), and take r²SCAN's correction for the mesh and its force constants. Each relaxed its own gases and elements.", "search": "Between them the potentials found 4 forms and tried 25 paths. r²SCAN's runs on those that could matter numbered 2 for single points, 1 for relaxations and 1 for searches for saddles. Each new saddle that converged was followed down to its ends. Twenty random cases were searched again, harder and from another seed but with the same potentials. They gave no path that was over 0.02 eV (1%) lower. The guest may push out a host atom that stays near, but the crystal has no other defect. In a real film, grain boundaries are often much faster than the lattice.", "definitions": "A migration barrier is the highest saddle of the lowest path found on which the guest can travel without end in those directions, over its lowest form. Directions are on the conventional cell's three axes. The diffusivity is a lone interstitial's, from harmonic transition-state theory for each hop found, summed over the crystal's network of them. It counts only the guest's own vibrations, and leaves out the host's, tunnelling, recrossing, expansion, melting and changes of phase. The theory fails where a barrier is under a few kT, and an error of 0.1 eV is 0.75 decades at 400 °C. The activation energy and D₀ are those of the tangent to ln D against 1/kT. The permeability is the interstitials' steady flux times a film's thickness, with 1 bar of each named gas on one side and no guest on the other. It assumes a dilute solution, surfaces in equilibrium with the gases, and that no compound of the guest forms, so under a reactive gas it's only a coefficient, to be scaled down to the guest's real activity. A relaxation volume is the defect's swelling of the crystal at a fixed shape: the rise in the cell's pressure times its volume, over the bulk modulus for an even scaling of the perfect crystal. A free crystal's can differ much where the crystal is anisotropic or its atoms shift under pressure, and a small one even in sign. The strain energy is roughly what the even swelling would release, and hasn't been taken off.", "known_errors": "We found no sound measurement for this sort of guest and host, so these values are unchecked. In tests, a still finer mesh moved barriers by up to 0.04 eV (3%) in eight cases, harder datasets at 600 eV by up to 0.01 eV (1%) in six, and a self-consistent density by as much in five. The fine mesh's own correction can be 0.2 eV (about 10%), so the path that the coarse one chose may not be quite the lowest. The cell's size wasn't tested. Relaxation volumes come from the coarse mesh, and were up to 12% off for five interstitials, and probably about 20% for copper's vacancy, though one doubtful test gave 50%. A hop that seemed to lie well under the highest had only one single point, which can miss its top.", "host": {"name": "Al", "structure": "face-centred cubic", "space_group": "Fm-3m (225)", "r²SCAN lattice constants, Å": [3.986, 3.986, 3.986], "r²SCAN bulk modulus, under a uniform stretch with no relaxation, GPa": 94, "supercell": "108 sites, about 12 Å or more from their images"}, "traps": "In r²SCAN, a vacancy binds this guest by 1.09 eV. With vacancies in equilibrium, r²SCAN has only about 10^-3 of the guests as interstitials at 400 °C. So a measured diffusivity would be that much lower, unless the guest moves faster with vacancies, which wasn't calculated. Such traps lower the effective diffusivity, but not the steady permeation by interstitials.", "values": {"migration barrier in all three dimensions, eV": {"static": {"r²SCAN": 0.58, "r²SCAN+rVV10": 0.59, "PBEsol": 0.52, "RPBE": 0.47}, "with zero-point energies": {"r²SCAN": 0.58, "r²SCAN+rVV10": 0.59, "PBEsol": 0.52, "RPBE": 0.47}}, "agreement": "r²SCAN, r²SCAN+rVV10, PBEsol and RPBE put the lowest static barrier from 0.47 to 0.59 eV, a spread of 21% of r²SCAN's value.", "diffusivity": {"log₁₀ D, with D in m²/s": {"100 °C": {"r²SCAN": -14.7, "r²SCAN+rVV10": -14.8, "PBEsol": -13.8, "RPBE": -13.1}, "400 °C": {"r²SCAN": -11.2, "r²SCAN+rVV10": -11.3, "PBEsol": -10.7, "RPBE": -10.3}, "800 °C": {"r²SCAN": -9.5, "r²SCAN+rVV10": -9.6, "PBEsol": -9.2, "RPBE": -9.0}}, "activation energy at 400 °C, eV": {"r²SCAN": 0.58, "r²SCAN+rVV10": 0.6, "PBEsol": 0.52, "RPBE": 0.47}, "log₁₀ D₀ at 400 °C, with D₀ in m²/s": {"r²SCAN": -6.8, "r²SCAN+rVV10": -6.8, "PBEsol": -6.8, "RPBE": -6.8}}, "log₁₀ of the permeability, in atoms m⁻¹ s⁻¹": {"under F₂": {"100 °C": {"r²SCAN": 39.4, "r²SCAN+rVV10": 40.2, "PBEsol": 39.8, "RPBE": 35.3}, "400 °C": {"r²SCAN": 30.1, "r²SCAN+rVV10": 30.6, "PBEsol": 30.3, "RPBE": 27.8}, "800 °C": {"r²SCAN": 25.8, "r²SCAN+rVV10": 26.1, "PBEsol": 26.0, "RPBE": 24.4}}, "under HF and H₂": {"100 °C": {"r²SCAN": 2.0, "r²SCAN+rVV10": 2.9, "PBEsol": 2.7, "RPBE": -0.4}, "400 °C": {"r²SCAN": 9.2, "r²SCAN+rVV10": 9.7, "PBEsol": 9.6, "RPBE": 7.9}, "800 °C": {"r²SCAN": 12.6, "r²SCAN+rVV10": 13.0, "PBEsol": 12.9, "RPBE": 11.8}}}}, "the lowest form, in r²SCAN": {"form": "The guest lies 1.72 Å from the nearest site, which is one of Al.", "guest's nearest atoms' distances, Å": {"Al": [2.01, 2.01, 2.01, 2.01]}, "guest's Bader charge, e": -1.1, "guest's Bader volume, Å³": 10.6, "quanta of the guest's vibrations, meV": [27, 27, 27], "relaxation volume, Å³": 10.9, "strain energy of the fixed cell, eV": 0.02, "atoms around the guest (x y z from it, Å)": "Al -1.16 -1.16 1.16; Al 1.16 -1.16 -1.16; Al -1.16 1.16 -1.16; Al 1.16 1.16 1.16; Al -0.99 -3.00 -0.99; Al 0.99 -3.00 0.99; Al -3.00 -0.99 -0.99; Al -0.99 -0.99 -3.00; Al 0.99 -0.99 3.00; Al 3.00 -0.99 0.99; Al -3.00 0.99 0.99; Al -0.99 0.99 3.00; Al 0.99 0.99 -3.00; Al 3.00 0.99 -0.99; Al -0.99 3.00 0.99; Al 0.99 3.00 -0.99"}, "the highest saddle for travel in all three dimensions, in r²SCAN": {"on a hop in which": "the guest moves 1.99 Å", "form": "The guest lies 1.41 Å from the nearest site, which is one of Al.", "guest's nearest atoms' distances, Å": {"Al": [1.8, 1.8]}, "guest's Bader charge, e": -1.06, "guest's Bader volume, Å³": 10.7, "quanta of the guest's vibrations across the path, meV": [20, 62], "relaxation volume, Å³": 14.8, "strain energy of the fixed cell, eV": 0.04, "atoms around the guest (x y z from it, Å)": "Al 1.27 -1.27 0.00; Al -1.27 1.27 0.00; Al -1.08 -1.08 -2.15; Al -1.08 -1.08 2.15; Al 1.08 1.08 -2.15; Al 1.08 1.08 2.15; Al -1.00 -3.01 0.00; Al -3.01 -1.00 0.00; Al 3.01 1.00 0.00; Al 1.00 3.01 0.00"}, "path": {"about": "These hops can be repeated without end, with any steps between forms that differ by under 0.35 Å, which are taken to have no barrier and aren't listed. Energies here are r²SCAN's with the quicker settings, which can be 0.1 eV or more off, over form A, which is the lowest. A form with no energy wasn't fully relaxed in DFT, and its shape may be a learned potential's.", "forms": {"A": {"energy, eV": 0.0, "form": "The guest lies 1.72 Å from the nearest site, which is one of Al.", "guest's nearest atoms' distances, Å": {"Al": [2.01, 2.01, 2.01, 2.01]}}}, "hops": [{"from": "A", "to": "A", "in which": "the guest moves 1.99 Å", "top, eV": 0.57}]}, "run_times": ["a perfect crystal, relaxed in r²SCAN in VASP, 3 runs (1 atoms): 31 to 73 s each on 32 vCPUs (AMD EPYC, Intel Xeon).", "a perfect crystal, relaxed in PBEsol in VASP, 2 runs (1 atoms): 27 to 30 s each on 32 vCPUs (AMD EPYC).", "a perfect crystal, relaxed in RPBE in VASP, 2 runs (1 atoms): 27 s each on 32 vCPUs (AMD EPYC).", "a perfect crystal, relaxed in r²SCAN+rVV10 in VASP, 2 runs (1 atoms): 52 to 121 s each on 32 vCPUs (AMD EPYC, Intel Xeon).", "a reference gas, relaxed in r²SCAN in VASP, with its vibrations, 3 runs (2 atoms): 197 to 355 s each on 16 vCPUs (AMD EPYC, Intel Xeon).", "a reference gas, relaxed in PBEsol in VASP, with its vibrations, 3 runs (2 atoms): 142 to 195 s each on 16 vCPUs (AMD EPYC, Intel Xeon).", "a reference gas, relaxed in RPBE in VASP, with its vibrations, 3 runs (2 atoms): 90 to 153 s each on 16 vCPUs (AMD EPYC).", "a reference gas, relaxed in r²SCAN+rVV10 in VASP, with its vibrations, 3 runs (2 atoms): 550 to 829 s each on 16 vCPUs (AMD EPYC).", "single points in r²SCAN and r²SCAN+rVV10 in VASP, with Bader charges by critic2, and r²SCAN's levels on the fine mesh, 3 runs (108 to 109 atoms): 731 to 1,832 s each on 32 vCPUs (AMD EPYC).", "a PBEsol single point in VASP, on the coarse mesh, 3 runs (108 to 109 atoms): 194 to 662 s each on 16 vCPUs (AMD EPYC, Intel Xeon).", "a RPBE single point in VASP, on the coarse mesh, 3 runs (108 to 109 atoms): 182 to 496 s each on 16 vCPUs (AMD EPYC, Intel Xeon).", "a search for forms and paths with the learned potential PET-MAD-S 1.6, which only proposes structures (109 atoms): 375 s on 8 vCPUs (AMD EPYC).", "a search for forms and paths with the learned potential PET-OMat-S 1.0, which only proposes structures (109 atoms): 169 s on 8 vCPUs (AMD EPYC).", "the choice of the next runs, with any further paths from the learned potential PET-MAD-S 1.6, 3 runs: 2 to 4 s each on 4 vCPUs (AMD EPYC, Intel Xeon).", "a r²SCAN single point in VASP, to screen a proposed structure, 2 runs (109 atoms): 208 to 221 s each on 16 vCPUs (Intel Xeon).", "a r²SCAN relaxation in VASP, with the guest's force constants (109 atoms): 823 s on 32 vCPUs (AMD EPYC).", "a r²SCAN search for a saddle in VASP, with the guest's force constants and a descent to its ends (109 atoms): 1,834 s on 32 vCPUs (Intel Xeon).", "PBEsol single points in VASP, with and without spin, 2 runs (109 atoms): 463 to 484 s each on 16 vCPUs (AMD EPYC)."]}